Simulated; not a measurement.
{"series": "Thermal ALD on CsCl-type RuSi(110) from RuCl4", "what_changes": "the co-reactant", "about": "These values are gathered from the members' own records, and the series may have further members that aren't given here. A pair of members is compared in the methods that have both. The methods disagree on it if two put it in opposite orders, each by more than any stated margin, and it's otherwise too close to tell if one is within that margin. Signs are counted likewise. A percentage is null where the mean size is within the margin. Agreement between methods doesn't show that they're right.", "quantities": [{"quantity": "the lowest temperature at which the film grows, limited or not, in K", "methods_and_checks": ["Our own mean-field simulations of thermal ALD on one face of the film, every 25 °C from 50 to 650 °C, with rate constants from plane-wave DFT: rev-vdW-DF2's structures and vibrations, and each functional's single points. Doses are 10 Pa of the precursor for 2 s and 100 Pa of each co-reactant for 10 s. optB88-vdW is close kin to rev-vdW-DF2, and RPBE has no dispersion, which can give a molecule a false barrier to landing. The model has only the film's own surface and buries free carbon only where a quantity says so, so it can miss the decomposition that ends a real window. It assumes that by-products never return, so that an uphill cycle can run, that a dose of Si or B limits itself, and that just one layer of a compound film can react in a cycle, and mixes freely. It also assumes that H and a co-reactant's own species don't crowd the precursor's, though in DFT's layers they do. Many windows rest on that, so a note gives rev-vdW-DF2's value with shared crowding where it differs. Each cycle has its own list of steps, whose choice can change a carbon-bearing precursor's growth hundreds of times, and decide whether there is any. A full layer can jam, since a step's products need their whole size in it, which can give a false lack of growth. Growth counts as the film's where it's near its composition, the precursor doesn't go on depositing with its residues, and no one foreign solid stays favoured, with over one atom a nm² of its foreign elements on the face, through all the doses (in unlimited growth, the precursor's) of the last cycle, or of most of the last ones where they swing. One usually is after some dose, so a real film may be impure. Growth doesn't count as self-limited where a longer dose of the precursor, or of a co-reactant with Al or Zn, was found to raise the deposit steeply, to several layers. All four functionals put every checked deposition from a halide, a carbonyl or RuO4 too far uphill, by about half of its enthalpy's mean size, so a lack of growth, or etching, may be false even where they agree. This model missed our pass mark against published processes (70% of each outcome right, and temperatures within 50 K, better than guessing their median and 75% in order). So did an earlier version, whose cases guided its changes. It ran at its own doses, on flat faces, and is fitted to no case, but wasn't built blind to any. Growth counted, self-limited or not, at any temperature that the paper tried, unless one foreign solid stayed favoured. The figures are rev-vdW-DF2's. Its new cases are too few for a pass. Of 6 processes that grew the metal, it grew it in 3, but all of those are just old cases with one more dose. In 6 that grew an oxide or a nitride, it grew no metal, but nothing else either. For 7 precursors, its temperatures of decomposition were a mean 219 K from the published ones (42% of the absolute temperature; +162 K with its sign), or 120 K (23%; +40 K) if their carbon can become graphite, against 85 K for guessing their median. Many of the published ones are only upper bounds, and one is disputed. On the old cases, which are no test of the changes, it grew the metal in 19 of the 24 that did (RPBE in 4, and rev-vdW-DF2 in 2 if every adsorbate crowds every other), and wrongly in 3 of the 11 that didn't. It was off by 78 K (16%; +58 K) in 18 lowest reported temperatures of growth, against 47 K for guessing, and by 267 K (50%; +255 K) in 8 of decomposition, or 126 K (24%; +37 K) with graphite, against 86 K. Temperatures outside 50 to 650 °C count as those ends, and without graphite 9 of the 15 precursors didn't decompose below 650 °C. Most of the processes that grew the metal burn the ligands of Ru, Rh or Ir, and none confirms the model's growth from a chloride, or of a silicide or an aluminide. The model also missed our pass mark on published processes for Co, Cu, Ni, Pt, W and four nitrides, with no silicide or aluminide among them. They were listed beforehand, but the model was then changed after runs on closely related cycles, and a few weren't calculated. In rev-vdW-DF2 it grew the metal in 13 of 15 that did (7 if every adsorbate crowds every other, and 4 in RPBE), though two of those were only a Cu precursor's own decomposition. The count stayed at 13 until more of nitrogen's steps were added, which made it 14, but that came after these results had been seen, so the gain is no test. It grew the metal in just 2 of 12 more that had been set aside as poorer tests. It grew a conducting nitride in 2 of 10 that did, and only from 450 °C. Of 28 that gave an oxide, another nitride or nothing, it wrongly grew the conductor in 11 (4 with that crowding), and nothing in 14. With O₂ or O₃ as the only co-reactant, all 12 processes of Co, Cu, Ni and W really gave oxides, but it gave the metal in 7. It was off by a mean 122 K (23% of the absolute temperature; +89 K with its sign) in 11 lowest reported temperatures of growth, most of all on the nitrides, against 79 K for guessing their median. In 11 temperatures of decomposition, many only bounds and none on Cu or Ni, it was off by 264 K (51%; +264 K), or 135 K (26%; +84 K) with graphite, against 66 K. Those figures count as 650 °C the 2 that didn't grow below that, and the 7 that didn't decompose (1 with graphite)."], "members": [{"member": "Si2H6", "note": "None up to 923 K in rev-vdW-DF2, optB88-vdW and RPBE. Any metal from the precursor by itself grows at this compound face's rates, though it would soon cover the face, so such growth may be false. RuCl3 (which is assumed to be as volatile as RuI3) leaves as fast as its vapour pressure in the model allows at 400 to 600 °C in rev-vdW-DF2; 375 to 600 °C in r²SCAN+rVV10; 425 to 625 °C in optB88-vdW. That rate is an upper bound, and the pressure can be several powers of ten off, so any etching, onset or end of growth there is unsure. Each functional takes free RuCl4 at its own lowest spin, with 0 unpaired electrons in rev-vdW-DF2, but 4 in r²SCAN+rVV10. On the face they all began from rev-vdW-DF2's spin, so one that favours another may bind it too weakly, by up to several tenths of an eV. At 50 °C in rev-vdW-DF2; 100 °C in r²SCAN+rVV10 the cycles don't settle, but swing, and their mean is given. Such swings need the model's uniform layer, and may not be real. Whether the film grows up to 400 °C in rev-vdW-DF2 is reversed if a metal atom can join or leave the film with one halogen, as at a kink. In rev-vdW-DF2 at 250 to 400 °C a dose converts or removes nearly all of the main solid in the one layer within reach, so with a deeper reach it might go on.", "r²SCAN+rVV10": 398.0}, {"member": "Si3H8", "note": "None up to 923 K in rev-vdW-DF2, r²SCAN+rVV10, optB88-vdW and RPBE. Any metal from the precursor by itself grows at this compound face's rates, though it would soon cover the face, so such growth may be false. RuCl3 (which is assumed to be as volatile as RuI3) leaves as fast as its vapour pressure in the model allows at 400 to 600 °C in rev-vdW-DF2; 375 to 600 °C in r²SCAN+rVV10; 425 to 625 °C in optB88-vdW. That rate is an upper bound, and the pressure can be several powers of ten off, so any etching, onset or end of growth there is unsure. Each functional takes free RuCl4 at its own lowest spin, with 0 unpaired electrons in rev-vdW-DF2, but 4 in r²SCAN+rVV10. On the face they all began from rev-vdW-DF2's spin, so one that favours another may bind it too weakly, by up to several tenths of an eV. At 50 °C in rev-vdW-DF2 the cycles don't settle, but swing, and their mean is given. Such swings need the model's uniform layer, and may not be real. Whether the film grows up to 400 °C in rev-vdW-DF2 is reversed if a metal atom can join or leave the film with one halogen, as at a kink. In rev-vdW-DF2 at 250 to 400 °C a dose converts or removes nearly all of the main solid in the one layer within reach, so with a deeper reach it might go on."}, {"member": "SiCl4 and then H2", "note": "None up to 923 K in rev-vdW-DF2, r²SCAN+rVV10, optB88-vdW and RPBE. Any metal from the precursor by itself grows at this compound face's rates, though it would soon cover the face, so such growth may be false. RuCl3 (which is assumed to be as volatile as RuI3) leaves as fast as its vapour pressure in the model allows at 400 to 600 °C in rev-vdW-DF2; 375 to 600 °C in r²SCAN+rVV10; 425 to 625 °C in optB88-vdW. That rate is an upper bound, and the pressure can be several powers of ten off, so any etching, onset or end of growth there is unsure. Each functional takes free RuCl4 at its own lowest spin, with 0 unpaired electrons in rev-vdW-DF2, but 4 in r²SCAN+rVV10. On the face they all began from rev-vdW-DF2's spin, so one that favours another may bind it too weakly, by up to several tenths of an eV. "}, {"member": "SiH2Cl2", "note": "None up to 923 K in rev-vdW-DF2, r²SCAN+rVV10, optB88-vdW and RPBE. Any metal from the precursor by itself grows at this compound face's rates, though it would soon cover the face, so such growth may be false. RuCl3 (which is assumed to be as volatile as RuI3) leaves as fast as its vapour pressure in the model allows at 400 to 600 °C in rev-vdW-DF2; 375 to 600 °C in r²SCAN+rVV10; 425 to 625 °C in optB88-vdW. That rate is an upper bound, and the pressure can be several powers of ten off, so any etching, onset or end of growth there is unsure. Each functional takes free RuCl4 at its own lowest spin, with 0 unpaired electrons in rev-vdW-DF2, but 4 in r²SCAN+rVV10. On the face they all began from rev-vdW-DF2's spin, so one that favours another may bind it too weakly, by up to several tenths of an eV. In rev-vdW-DF2 at 250 to 400 °C a dose converts or removes nearly all of the main solid in the one layer within reach, so with a deeper reach it might go on."}, {"member": "SiH2I2", "note": "None up to 923 K in rev-vdW-DF2, r²SCAN+rVV10, optB88-vdW and RPBE. Any metal from the precursor by itself grows at this compound face's rates, though it would soon cover the face, so such growth may be false. RuCl3 (which is assumed to be as volatile as RuI3) leaves as fast as its vapour pressure in the model allows at 400 to 600 °C in rev-vdW-DF2; 375 to 600 °C in r²SCAN+rVV10; 425 to 625 °C in optB88-vdW. That rate is an upper bound, and the pressure can be several powers of ten off, so any etching, onset or end of growth there is unsure. Each functional takes free RuCl4 at its own lowest spin, with 0 unpaired electrons in rev-vdW-DF2, but 4 in r²SCAN+rVV10. On the face they all began from rev-vdW-DF2's spin, so one that favours another may bind it too weakly, by up to several tenths of an eV. In rev-vdW-DF2 at 250 to 400 °C a dose converts or removes nearly all of the main solid in the one layer within reach, so with a deeper reach it might go on."}, {"member": "SiH3CH3", "note": "None up to 923 K in rev-vdW-DF2, r²SCAN+rVV10, optB88-vdW and RPBE. The cycles already deposit from 473 K in rev-vdW-DF2 (solid C) and 523 K in r²SCAN+rVV10 (solid C), and only the favouring of that solid keeps this from counting. How much of it would form wasn't calculated. Any metal from the precursor by itself grows at this compound face's rates, though it would soon cover the face, so such growth may be false. RuCl3 (which is assumed to be as volatile as RuI3) leaves as fast as its vapour pressure in the model allows at 400 to 600 °C in rev-vdW-DF2; 375 to 600 °C in r²SCAN+rVV10; 425 to 650 °C in optB88-vdW. That rate is an upper bound, and the pressure can be several powers of ten off, so any etching, onset or end of growth there is unsure. Each functional takes free RuCl4 at its own lowest spin, with 0 unpaired electrons in rev-vdW-DF2, but 4 in r²SCAN+rVV10. On the face they all began from rev-vdW-DF2's spin, so one that favours another may bind it too weakly, by up to several tenths of an eV. In rev-vdW-DF2 at 250 to 400 °C a dose converts or removes nearly all of the main solid in the one layer within reach, so with a deeper reach it might go on."}, {"member": "SiH3Cl", "note": "None up to 923 K in rev-vdW-DF2, r²SCAN+rVV10, optB88-vdW and RPBE. With shared crowding, 348 K. Any metal from the precursor by itself grows at this compound face's rates, though it would soon cover the face, so such growth may be false. RuCl3 (which is assumed to be as volatile as RuI3) leaves as fast as its vapour pressure in the model allows at 400 to 600 °C in rev-vdW-DF2; 375 to 600 °C in r²SCAN+rVV10; 425 to 625 °C in optB88-vdW. That rate is an upper bound, and the pressure can be several powers of ten off, so any etching, onset or end of growth there is unsure. Each functional takes free RuCl4 at its own lowest spin, with 0 unpaired electrons in rev-vdW-DF2, but 4 in r²SCAN+rVV10. On the face they all began from rev-vdW-DF2's spin, so one that favours another may bind it too weakly, by up to several tenths of an eV. In rev-vdW-DF2 at 250 to 400 °C a dose converts or removes nearly all of the main solid in the one layer within reach, so with a deeper reach it might go on."}, {"member": "SiH3N(CH3)2", "note": "None up to 923 K in rev-vdW-DF2, r²SCAN+rVV10 and optB88-vdW. Any metal from the precursor by itself grows at this compound face's rates, though it would soon cover the face, so such growth may be false. RuCl3 (which is assumed to be as volatile as RuI3) leaves as fast as its vapour pressure in the model allows at 400 to 600 °C in rev-vdW-DF2; 375 to 600 °C in r²SCAN+rVV10; 425 to 650 °C in optB88-vdW. That rate is an upper bound, and the pressure can be several powers of ten off, so any etching, onset or end of growth there is unsure. Each functional takes free RuCl4 at its own lowest spin, with 0 unpaired electrons in rev-vdW-DF2, but 4 in r²SCAN+rVV10. On the face they all began from rev-vdW-DF2's spin, so one that favours another may bind it too weakly, by up to several tenths of an eV. In rev-vdW-DF2 at 250 to 400 °C a dose converts or removes nearly all of the main solid in the one layer within reach, so with a deeper reach it might go on.", "RPBE": 473.0}, {"member": "SiH4", "note": "None up to 923 K in rev-vdW-DF2, r²SCAN+rVV10, optB88-vdW and RPBE. Any metal from the precursor by itself grows at this compound face's rates, though it would soon cover the face, so such growth may be false. RuCl3 (which is assumed to be as volatile as RuI3) leaves as fast as its vapour pressure in the model allows at 400 to 600 °C in rev-vdW-DF2; 375 to 600 °C in r²SCAN+rVV10; 425 to 625 °C in optB88-vdW. That rate is an upper bound, and the pressure can be several powers of ten off, so any etching, onset or end of growth there is unsure. Each functional takes free RuCl4 at its own lowest spin, with 0 unpaired electrons in rev-vdW-DF2, but 4 in r²SCAN+rVV10. On the face they all began from rev-vdW-DF2's spin, so one that favours another may bind it too weakly, by up to several tenths of an eV. In rev-vdW-DF2 at 250 to 400 °C a dose converts or removes nearly all of the main solid in the one layer within reach, so with a deeper reach it might go on."}, {"member": "SiH4 and then H2", "note": "None up to 923 K in rev-vdW-DF2, r²SCAN+rVV10, optB88-vdW and RPBE. Any metal from the precursor by itself grows at this compound face's rates, though it would soon cover the face, so such growth may be false. RuCl3 (which is assumed to be as volatile as RuI3) leaves as fast as its vapour pressure in the model allows at 400 to 600 °C in rev-vdW-DF2; 375 to 600 °C in r²SCAN+rVV10; 425 to 625 °C in optB88-vdW. That rate is an upper bound, and the pressure can be several powers of ten off, so any etching, onset or end of growth there is unsure. Each functional takes free RuCl4 at its own lowest spin, with 0 unpaired electrons in rev-vdW-DF2, but 4 in r²SCAN+rVV10. On the face they all began from rev-vdW-DF2's spin, so one that favours another may bind it too weakly, by up to several tenths of an eV. In rev-vdW-DF2 at 250 to 400 °C a dose converts or removes nearly all of the main solid in the one layer within reach, so with a deeper reach it might go on."}, {"member": "SiHCl3 and then H2", "note": "None up to 923 K in RPBE. With shared crowding, 523 K. Any metal from the precursor by itself grows at this compound face's rates, though it would soon cover the face, so such growth may be false. RuCl3 (which is assumed to be as volatile as RuI3) leaves as fast as its vapour pressure in the model allows at 400 to 600 °C in rev-vdW-DF2; 375 to 600 °C in r²SCAN+rVV10; 425 to 625 °C in optB88-vdW. That rate is an upper bound, and the pressure can be several powers of ten off, so any etching, onset or end of growth there is unsure. Each functional takes free RuCl4 at its own lowest spin, with 0 unpaired electrons in rev-vdW-DF2, but 4 in r²SCAN+rVV10. On the face they all began from rev-vdW-DF2's spin, so one that favours another may bind it too weakly, by up to several tenths of an eV. It counts as the film because the whole deposit is within 9 at.% of its composition.", "rev-vdW-DF2": 398.0, "r²SCAN+rVV10": 448.0, "optB88-vdW": 423.0}]}, {"quantity": "the width of the film's window of self-limited growth up to 400 °C, in K (25 for each temperature in it)", "methods_and_checks": ["Our own mean-field simulations of thermal ALD on one face of the film, every 25 °C from 50 to 650 °C, with rate constants from plane-wave DFT: rev-vdW-DF2's structures and vibrations, and each functional's single points. Doses are 10 Pa of the precursor for 2 s and 100 Pa of each co-reactant for 10 s. optB88-vdW is close kin to rev-vdW-DF2, and RPBE has no dispersion, which can give a molecule a false barrier to landing. The model has only the film's own surface and buries free carbon only where a quantity says so, so it can miss the decomposition that ends a real window. It assumes that by-products never return, so that an uphill cycle can run, that a dose of Si or B limits itself, and that just one layer of a compound film can react in a cycle, and mixes freely. It also assumes that H and a co-reactant's own species don't crowd the precursor's, though in DFT's layers they do. Many windows rest on that, so a note gives rev-vdW-DF2's value with shared crowding where it differs. Each cycle has its own list of steps, whose choice can change a carbon-bearing precursor's growth hundreds of times, and decide whether there is any. A full layer can jam, since a step's products need their whole size in it, which can give a false lack of growth. Growth counts as the film's where it's near its composition, the precursor doesn't go on depositing with its residues, and no one foreign solid stays favoured, with over one atom a nm² of its foreign elements on the face, through all the doses (in unlimited growth, the precursor's) of the last cycle, or of most of the last ones where they swing. One usually is after some dose, so a real film may be impure. Growth doesn't count as self-limited where a longer dose of the precursor, or of a co-reactant with Al or Zn, was found to raise the deposit steeply, to several layers. All four functionals put every checked deposition from a halide, a carbonyl or RuO4 too far uphill, by about half of its enthalpy's mean size, so a lack of growth, or etching, may be false even where they agree. This model missed our pass mark against published processes (70% of each outcome right, and temperatures within 50 K, better than guessing their median and 75% in order). So did an earlier version, whose cases guided its changes. It ran at its own doses, on flat faces, and is fitted to no case, but wasn't built blind to any. Growth counted, self-limited or not, at any temperature that the paper tried, unless one foreign solid stayed favoured. The figures are rev-vdW-DF2's. Its new cases are too few for a pass. Of 6 processes that grew the metal, it grew it in 3, but all of those are just old cases with one more dose. In 6 that grew an oxide or a nitride, it grew no metal, but nothing else either. For 7 precursors, its temperatures of decomposition were a mean 219 K from the published ones (42% of the absolute temperature; +162 K with its sign), or 120 K (23%; +40 K) if their carbon can become graphite, against 85 K for guessing their median. Many of the published ones are only upper bounds, and one is disputed. On the old cases, which are no test of the changes, it grew the metal in 19 of the 24 that did (RPBE in 4, and rev-vdW-DF2 in 2 if every adsorbate crowds every other), and wrongly in 3 of the 11 that didn't. It was off by 78 K (16%; +58 K) in 18 lowest reported temperatures of growth, against 47 K for guessing, and by 267 K (50%; +255 K) in 8 of decomposition, or 126 K (24%; +37 K) with graphite, against 86 K. Temperatures outside 50 to 650 °C count as those ends, and without graphite 9 of the 15 precursors didn't decompose below 650 °C. Most of the processes that grew the metal burn the ligands of Ru, Rh or Ir, and none confirms the model's growth from a chloride, or of a silicide or an aluminide. The model also missed our pass mark on published processes for Co, Cu, Ni, Pt, W and four nitrides, with no silicide or aluminide among them. They were listed beforehand, but the model was then changed after runs on closely related cycles, and a few weren't calculated. In rev-vdW-DF2 it grew the metal in 13 of 15 that did (7 if every adsorbate crowds every other, and 4 in RPBE), though two of those were only a Cu precursor's own decomposition. The count stayed at 13 until more of nitrogen's steps were added, which made it 14, but that came after these results had been seen, so the gain is no test. It grew the metal in just 2 of 12 more that had been set aside as poorer tests. It grew a conducting nitride in 2 of 10 that did, and only from 450 °C. Of 28 that gave an oxide, another nitride or nothing, it wrongly grew the conductor in 11 (4 with that crowding), and nothing in 14. With O₂ or O₃ as the only co-reactant, all 12 processes of Co, Cu, Ni and W really gave oxides, but it gave the metal in 7. It was off by a mean 122 K (23% of the absolute temperature; +89 K with its sign) in 11 lowest reported temperatures of growth, most of all on the nitrides, against 79 K for guessing their median. In 11 temperatures of decomposition, many only bounds and none on Cu or Ni, it was off by 264 K (51%; +264 K), or 135 K (26%; +84 K) with graphite, against 66 K. Those figures count as 650 °C the 2 that didn't grow below that, and the 7 that didn't decompose (1 with graphite)."], "members": [{"member": "Si2H6", "note": "Any metal from the precursor by itself grows at this compound face's rates, though it would soon cover the face, so such growth may be false. RuCl3 (which is assumed to be as volatile as RuI3) leaves as fast as its vapour pressure in the model allows at 400 to 600 °C in rev-vdW-DF2; 375 to 600 °C in r²SCAN+rVV10; 425 to 625 °C in optB88-vdW. That rate is an upper bound, and the pressure can be several powers of ten off, so any etching, onset or end of growth there is unsure. Each functional takes free RuCl4 at its own lowest spin, with 0 unpaired electrons in rev-vdW-DF2, but 4 in r²SCAN+rVV10. On the face they all began from rev-vdW-DF2's spin, so one that favours another may bind it too weakly, by up to several tenths of an eV. At 50 °C in rev-vdW-DF2; 100 °C in r²SCAN+rVV10 the cycles don't settle, but swing, and their mean is given. Such swings need the model's uniform layer, and may not be real. Whether the film grows up to 400 °C in rev-vdW-DF2 is reversed if a metal atom can join or leave the film with one halogen, as at a kink. In rev-vdW-DF2 at 250 to 400 °C a dose converts or removes nearly all of the main solid in the one layer within reach, so with a deeper reach it might go on.", "rev-vdW-DF2": 0.0, "optB88-vdW": 0.0, "RPBE": 0.0}, {"member": "Si3H8", "note": "Any metal from the precursor by itself grows at this compound face's rates, though it would soon cover the face, so such growth may be false. RuCl3 (which is assumed to be as volatile as RuI3) leaves as fast as its vapour pressure in the model allows at 400 to 600 °C in rev-vdW-DF2; 375 to 600 °C in r²SCAN+rVV10; 425 to 625 °C in optB88-vdW. That rate is an upper bound, and the pressure can be several powers of ten off, so any etching, onset or end of growth there is unsure. Each functional takes free RuCl4 at its own lowest spin, with 0 unpaired electrons in rev-vdW-DF2, but 4 in r²SCAN+rVV10. On the face they all began from rev-vdW-DF2's spin, so one that favours another may bind it too weakly, by up to several tenths of an eV. At 50 °C in rev-vdW-DF2 the cycles don't settle, but swing, and their mean is given. Such swings need the model's uniform layer, and may not be real. Whether the film grows up to 400 °C in rev-vdW-DF2 is reversed if a metal atom can join or leave the film with one halogen, as at a kink. In rev-vdW-DF2 at 250 to 400 °C a dose converts or removes nearly all of the main solid in the one layer within reach, so with a deeper reach it might go on.", "rev-vdW-DF2": 0.0, "r²SCAN+rVV10": 0.0, "optB88-vdW": 0.0, "RPBE": 0.0}, {"member": "SiCl4 and then H2", "note": "Any metal from the precursor by itself grows at this compound face's rates, though it would soon cover the face, so such growth may be false. RuCl3 (which is assumed to be as volatile as RuI3) leaves as fast as its vapour pressure in the model allows at 400 to 600 °C in rev-vdW-DF2; 375 to 600 °C in r²SCAN+rVV10; 425 to 625 °C in optB88-vdW. That rate is an upper bound, and the pressure can be several powers of ten off, so any etching, onset or end of growth there is unsure. Each functional takes free RuCl4 at its own lowest spin, with 0 unpaired electrons in rev-vdW-DF2, but 4 in r²SCAN+rVV10. On the face they all began from rev-vdW-DF2's spin, so one that favours another may bind it too weakly, by up to several tenths of an eV. ", "rev-vdW-DF2": 0.0, "r²SCAN+rVV10": 0.0, "optB88-vdW": 0.0, "RPBE": 0.0}, {"member": "SiH2Cl2", "note": "Any metal from the precursor by itself grows at this compound face's rates, though it would soon cover the face, so such growth may be false. RuCl3 (which is assumed to be as volatile as RuI3) leaves as fast as its vapour pressure in the model allows at 400 to 600 °C in rev-vdW-DF2; 375 to 600 °C in r²SCAN+rVV10; 425 to 625 °C in optB88-vdW. That rate is an upper bound, and the pressure can be several powers of ten off, so any etching, onset or end of growth there is unsure. Each functional takes free RuCl4 at its own lowest spin, with 0 unpaired electrons in rev-vdW-DF2, but 4 in r²SCAN+rVV10. On the face they all began from rev-vdW-DF2's spin, so one that favours another may bind it too weakly, by up to several tenths of an eV. In rev-vdW-DF2 at 250 to 400 °C a dose converts or removes nearly all of the main solid in the one layer within reach, so with a deeper reach it might go on.", "rev-vdW-DF2": 0.0, "r²SCAN+rVV10": 0.0, "optB88-vdW": 0.0, "RPBE": 0.0}, {"member": "SiH2I2", "note": "Any metal from the precursor by itself grows at this compound face's rates, though it would soon cover the face, so such growth may be false. RuCl3 (which is assumed to be as volatile as RuI3) leaves as fast as its vapour pressure in the model allows at 400 to 600 °C in rev-vdW-DF2; 375 to 600 °C in r²SCAN+rVV10; 425 to 625 °C in optB88-vdW. That rate is an upper bound, and the pressure can be several powers of ten off, so any etching, onset or end of growth there is unsure. Each functional takes free RuCl4 at its own lowest spin, with 0 unpaired electrons in rev-vdW-DF2, but 4 in r²SCAN+rVV10. On the face they all began from rev-vdW-DF2's spin, so one that favours another may bind it too weakly, by up to several tenths of an eV. In rev-vdW-DF2 at 250 to 400 °C a dose converts or removes nearly all of the main solid in the one layer within reach, so with a deeper reach it might go on.", "rev-vdW-DF2": 0.0, "r²SCAN+rVV10": 0.0, "optB88-vdW": 0.0, "RPBE": 0.0}, {"member": "SiH3CH3", "note": "Any metal from the precursor by itself grows at this compound face's rates, though it would soon cover the face, so such growth may be false. RuCl3 (which is assumed to be as volatile as RuI3) leaves as fast as its vapour pressure in the model allows at 400 to 600 °C in rev-vdW-DF2; 375 to 600 °C in r²SCAN+rVV10; 425 to 650 °C in optB88-vdW. That rate is an upper bound, and the pressure can be several powers of ten off, so any etching, onset or end of growth there is unsure. Each functional takes free RuCl4 at its own lowest spin, with 0 unpaired electrons in rev-vdW-DF2, but 4 in r²SCAN+rVV10. On the face they all began from rev-vdW-DF2's spin, so one that favours another may bind it too weakly, by up to several tenths of an eV. In rev-vdW-DF2 at 250 to 400 °C a dose converts or removes nearly all of the main solid in the one layer within reach, so with a deeper reach it might go on.", "rev-vdW-DF2": 0.0, "r²SCAN+rVV10": 0.0, "optB88-vdW": 0.0, "RPBE": 0.0}, {"member": "SiH3Cl", "note": "With shared crowding, 25 K. Any metal from the precursor by itself grows at this compound face's rates, though it would soon cover the face, so such growth may be false. RuCl3 (which is assumed to be as volatile as RuI3) leaves as fast as its vapour pressure in the model allows at 400 to 600 °C in rev-vdW-DF2; 375 to 600 °C in r²SCAN+rVV10; 425 to 625 °C in optB88-vdW. That rate is an upper bound, and the pressure can be several powers of ten off, so any etching, onset or end of growth there is unsure. Each functional takes free RuCl4 at its own lowest spin, with 0 unpaired electrons in rev-vdW-DF2, but 4 in r²SCAN+rVV10. On the face they all began from rev-vdW-DF2's spin, so one that favours another may bind it too weakly, by up to several tenths of an eV. In rev-vdW-DF2 at 250 to 400 °C a dose converts or removes nearly all of the main solid in the one layer within reach, so with a deeper reach it might go on.", "rev-vdW-DF2": 0.0, "r²SCAN+rVV10": 0.0, "optB88-vdW": 0.0, "RPBE": 0.0}, {"member": "SiH3N(CH3)2", "note": "Any metal from the precursor by itself grows at this compound face's rates, though it would soon cover the face, so such growth may be false. RuCl3 (which is assumed to be as volatile as RuI3) leaves as fast as its vapour pressure in the model allows at 400 to 600 °C in rev-vdW-DF2; 375 to 600 °C in r²SCAN+rVV10; 425 to 650 °C in optB88-vdW. That rate is an upper bound, and the pressure can be several powers of ten off, so any etching, onset or end of growth there is unsure. Each functional takes free RuCl4 at its own lowest spin, with 0 unpaired electrons in rev-vdW-DF2, but 4 in r²SCAN+rVV10. On the face they all began from rev-vdW-DF2's spin, so one that favours another may bind it too weakly, by up to several tenths of an eV. In rev-vdW-DF2 at 250 to 400 °C a dose converts or removes nearly all of the main solid in the one layer within reach, so with a deeper reach it might go on.", "rev-vdW-DF2": 0.0, "r²SCAN+rVV10": 0.0, "optB88-vdW": 0.0}, {"member": "SiH4", "note": "Any metal from the precursor by itself grows at this compound face's rates, though it would soon cover the face, so such growth may be false. RuCl3 (which is assumed to be as volatile as RuI3) leaves as fast as its vapour pressure in the model allows at 400 to 600 °C in rev-vdW-DF2; 375 to 600 °C in r²SCAN+rVV10; 425 to 625 °C in optB88-vdW. That rate is an upper bound, and the pressure can be several powers of ten off, so any etching, onset or end of growth there is unsure. Each functional takes free RuCl4 at its own lowest spin, with 0 unpaired electrons in rev-vdW-DF2, but 4 in r²SCAN+rVV10. On the face they all began from rev-vdW-DF2's spin, so one that favours another may bind it too weakly, by up to several tenths of an eV. In rev-vdW-DF2 at 250 to 400 °C a dose converts or removes nearly all of the main solid in the one layer within reach, so with a deeper reach it might go on.", "rev-vdW-DF2": 0.0, "r²SCAN+rVV10": 0.0, "optB88-vdW": 0.0, "RPBE": 0.0}, {"member": "SiH4 and then H2", "note": "Any metal from the precursor by itself grows at this compound face's rates, though it would soon cover the face, so such growth may be false. RuCl3 (which is assumed to be as volatile as RuI3) leaves as fast as its vapour pressure in the model allows at 400 to 600 °C in rev-vdW-DF2; 375 to 600 °C in r²SCAN+rVV10; 425 to 625 °C in optB88-vdW. That rate is an upper bound, and the pressure can be several powers of ten off, so any etching, onset or end of growth there is unsure. Each functional takes free RuCl4 at its own lowest spin, with 0 unpaired electrons in rev-vdW-DF2, but 4 in r²SCAN+rVV10. On the face they all began from rev-vdW-DF2's spin, so one that favours another may bind it too weakly, by up to several tenths of an eV. In rev-vdW-DF2 at 250 to 400 °C a dose converts or removes nearly all of the main solid in the one layer within reach, so with a deeper reach it might go on.", "rev-vdW-DF2": 0.0, "r²SCAN+rVV10": 0.0, "optB88-vdW": 0.0, "RPBE": 0.0}, {"member": "SiHCl3 and then H2", "note": "With shared crowding, 50 K. Any metal from the precursor by itself grows at this compound face's rates, though it would soon cover the face, so such growth may be false. RuCl3 (which is assumed to be as volatile as RuI3) leaves as fast as its vapour pressure in the model allows at 400 to 600 °C in rev-vdW-DF2; 375 to 600 °C in r²SCAN+rVV10; 425 to 625 °C in optB88-vdW. That rate is an upper bound, and the pressure can be several powers of ten off, so any etching, onset or end of growth there is unsure. Each functional takes free RuCl4 at its own lowest spin, with 0 unpaired electrons in rev-vdW-DF2, but 4 in r²SCAN+rVV10. On the face they all began from rev-vdW-DF2's spin, so one that favours another may bind it too weakly, by up to several tenths of an eV. It counts as the film because the whole deposit is within 9 at.% of its composition.", "RPBE": 0.0}]}]}